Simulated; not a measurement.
{"film": "amorphous In–Ga–Zn oxide (In:Ga:Zn = 5:1:6)", "defect": "one added F", "series": "Added F atoms in amorphous In–Ga–Zn oxide (In:Ga:Zn = 5:1:6), from site to site", "method": "Plane-wave PAW DFT in our DFT code, at the one k-point (¼, ¼, ¼) and at the film's own fixed lattice. r²SCAN found the structures, with the middle of a smooth cutoff at 330 eV in the searches and then at 540 eV. HSE06, DD-PBE0 and HISS are single points at those structures, at 510 eV. DD-PBE0 has 1/ε∞ = 0.256 of exact exchange, by the film's calculated ε∞, and HISS is a double range-separated hybrid. An even number of electrons was relaxed without spin, and then tested for a lower magnetic state in r²SCAN, but not in the hybrids. \"HSE06, relaxed\" is no single point, but has each structure converged again in HSE06. At each charge DFT relaxed starting structures about the site. Where a first round of those gave a form of the wanted sort, with an even number of electrons, a learned potential proposed more. The lowest form of that sort was taken, which needn't be the lowest in the cell. Where hops were searched, it then settled, step by step, into any lower minimum that it reaches with its charge kept, either over less than 0.2 eV or, if that minimum is no hop away, by a way no higher than its lowest hop. The film wasn't annealed about it. Only the ion F⁻ was searched, between the film's atoms or in the place of an O that it pushes out. The first starts lay within about 3.5 Å of the chosen O, and were followed wherever they relaxed to. A hop moves the defect by over 1.5 Å, or changes which anions are bonded to each other. It keeps its charge all the way, and in r²SCAN has a barrier back of at least 0.15 eV. Ways on which the charge leaves for a band weren't aimed at, and don't count. A move of under 2.5 Å counts only if the ion both loses a metal and gains one. Changing places with an O was hardly searched. A hop may only cross the void that it's in, and leaving that can take several times as much, so the lowest doesn't show how mobile it is. A hop's barrier is r²SCAN's highest saddle over the start, with no zero-point energy or correction for images. Where it has several, those within 0.1 eV of that one were tested too, and some lower ones, as where its prefactor is large. Its rate adds the waiting time over any of them that lengthens the wait by a quarter or more in some method. An untested one may still be the slowest. A rate is along that one way, and counts no time in any minimum but the start. A hop's end may fall further. A single hop may be undone, so these aren't the activation energies of diffusion. Climbing-image nudged elastic bands (NEBs) ran towards the likeliest neighbouring minima. A saddle was sought at each hump, and any that converged was relaxed down both sides, until saddles, or NEBs with no hump, joined the two ends, or a few rounds had run. The lowest hops found are given, with each sort of end in turn. Rates are from harmonic transition-state theory with quantum modes and no thermal expansion, times Skodje and Truhlar's tunnelling factor for a parabolic barrier. A prefactor is one saddle's rate divided by exp(−barrier/kT), so it includes the zero-point energy, which the barrier leaves out. Every method's rate has r²SCAN's prefactor, in which any other mode within 15 cm⁻¹ of zero counts as 15. The modes are the whole cell's, at the lower cutoff. Structures and charges are r²SCAN's. A way that was still unjoined after a few rounds of NEBs was dropped, unless those put it under every joined hop, in which case more were run. In, Ga and Zn count as bonded to O, F or N within 2.65, 2.35 and 2.5 Å, and to Cl within 0.35 more. Two anions are bonded within 2.1 Å, or 2.3 with Cl. A metal's count of O leaves out an added O₂. Its bond to O is broken or made if it passes that length by 0.15 Å on both sides.", "film's_making": "The film is modelled by 7 cubic, periodic and stoichiometric cells of 162 atoms, with no surface and no hydrogen of their own. A learned potential cooled each from a melt, at 10 K/ps from 1,900 to 700 K, at no pressure. 1 more of this film's cells was dropped for beginning to crystallise. r²SCAN relaxed the cells to zero pressure, though a cube keeps a shear stress of about 1 GPa, and aged them: it put a vacancy (neutral, and +2) or a proton at each O, or a hydride beside each metal atom, relaxed, undid that and relaxed again, and kept any form that was over 0.04 eV lower with no O–O or metal–metal bond. A wider search can still find lower ones. A sputtered or ALD film isn't made so, and its structure may differ.", "known_errors": "At 14 sites of seven such defects in two compositions, r²SCAN's search was repeated with about twice the starts and paths. Two, of F and Cl in an O's place, found lower starts and hadn't ended. Of the others' 14 lowest barriers, eight stayed within 0.05 eV, and six fell, by 3 to 23%, so a lower hop is often missed. Converged again in cells four times as large, in r²SCAN at the lower cutoff, 13 barriers moved by 0.06 eV (root mean square; 4% of their mean), and one of them by about 20%. Another, which moves 26 atoms, didn't converge there. At the same structures, 94 r²SCAN barriers, none of them O₂'s, differed in VASP by 0.05 eV (root mean square; 4% of their mean), and the oxide ion's by 9%. Against the RPA at the same structures, 131 barriers of F, Cl, N₂ and the oxide ion differed by 8% in r²SCAN, 4% in HSE06, 5% in DD-PBE0 and 14% in HISS (root mean squares, over their mean of 1.3 eV). These defects' prefactors weren't tested, and nor was the harmonic approximation.", "lab_check": "We know of no measured barrier or rate that is surely this defect's, so these values are unchecked.", "cell": {"atoms": "In30 Ga6 Zn36 O90", "side_Å": 12.78, "film's_density_g/cm³": 6.14}, "site": "cell 5, site 76, an O that was chosen at random, apart from its cell's others", "charges": [{"charge": "−1", "start": {"it_is": "a fluoride ion", "its_anions": [{"atom": "F", "its_metals_(and_how_many_O_each_has)": "Zn at 1.98 Å (3 O), In at 2.14 Å (5 O), Zn at 2.29 Å (3 O)", "Bader_charge_e": -0.79}]}, "search": "21 relaxations at neighbouring places, 25 NEBs and 26 saddles, some of which may be the same", "hops": [{"hop": "F moves to another place", "its_move_Å": 4.11, "its_metals": {"kept": "Zn", "lost": "InZn", "gained": "In2"}, "saddles_on_the_way": 2, "film's_change": {"furthest_move": "F by 4.11 Å", "move_over_0.5_Å": "1 F and 1 O", "bonds_broken": "1 Zn–O", "bonds_made": "1 In–O and 1 Zn–O"}, "saddle": {"its_unstable_mode_moves_most": "F", "its_anions": [{"atom": "F", "its_metals_(and_how_many_O_each_has)": "Zn at 1.95 Å (4 O), Zn at 2.03 Å (4 O), Zn at 2.43 Å (5 O)", "Bader_charge_e": -0.8}], "atoms_within_3.5_Å_of_the_moving_F_xyz": "F 0.00 0.00 0.00; Zn 0.01 -1.60 -1.11; Zn 0.56 1.22 1.52; Zn -2.02 1.00 -0.92; O -1.27 2.08 0.79; O 1.95 -1.62 -0.44; O -1.85 -0.88 -1.77; Zn 2.54 -0.05 -1.33; O -0.72 1.96 -2.12; O 1.66 -0.08 2.52; O 1.56 2.65 0.40; Zn 2.09 -1.78 1.45; O -3.29 0.09 0.39; O -1.10 -3.13 -0.38", "imaginary_wavenumber_cm⁻¹": 74}, "end": {"it_is": "a fluoride ion", "its_anions": [{"atom": "F", "its_metals_(and_how_many_O_each_has)": "Zn at 2.05 Å (3 O), In at 2.35 Å (5 O), In at 2.37 Å (5 O)", "Bader_charge_e": -0.81}]}, "end_over_the_start_eV": {"r²SCAN": 0.52, "HSE06": 0.72, "DD-PBE0": 0.72, "HISS": 0.93, "HSE06, relaxed": 0.72}, "barrier_eV": {"r²SCAN": 0.87, "HSE06": 1.08, "DD-PBE0": 1.09, "HISS": 1.34, "HSE06, relaxed": 1.08}, "barrier's_range_across_methods": {"eV": 0.48, "percent_of_their_mean": 44}, "zero-point_change_eV": -0.09, "other_saddles_that_slow_it": [{"over_r²SCAN's_highest_eV": {"r²SCAN": -0.23, "HSE06": -0.37, "DD-PBE0": -0.38, "HISS": -0.61}, "imaginary_wavenumber_cm⁻¹": 57, "zero-point_change_eV": 0.0, "prefactor_THz": {"100 °C": 2.9, "250 °C": 3.0, "400 °C": 3.0}}], "rates": {"100 °C": {"prefactor_THz": 160.0, "log10_of_the_rate_per_second": {"r²SCAN": 2.5, "HSE06": -0.4, "DD-PBE0": -0.5, "HISS": -3.9, "HSE06, relaxed": -0.4}, "range_in_decades": 6.4}, "250 °C": {"prefactor_THz": 110.0, "log10_of_the_rate_per_second": {"r²SCAN": 5.6, "HSE06": 3.7, "DD-PBE0": 3.5, "HISS": 1.1, "HSE06, relaxed": 3.6}, "range_in_decades": 4.5}, "400 °C": {"prefactor_THz": 100.0, "log10_of_the_rate_per_second": {"r²SCAN": 7.3, "HSE06": 5.9, "DD-PBE0": 5.8, "HISS": 3.9, "HSE06, relaxed": 5.9}, "range_in_decades": 3.3}}, "notes": ["Its rates count the other saddle given too, while the barrier and the prefactor beside them are those of r²SCAN's highest alone. A height over it is from single points at both saddles, as the search left them, with spin tested only at a narrow gap. Relaxed HSE06 takes HSE06's."]}, {"hop": "F moves to another place", "its_move_Å": 4.63, "its_metals": {"kept": "Zn", "lost": "InZn", "gained": "Zn"}, "saddles_on_the_way": 2, "film's_change": {"furthest_move": "F by 4.63 Å", "move_over_0.5_Å": "1 F, 2 O and 1 Zn", "bonds_broken": "1 Zn–O", "bonds_made": "1 In–O and 2 Zn–O"}, "saddle": {"its_unstable_mode_moves_most": "F", "its_anions": [{"atom": "F", "its_metals_(and_how_many_O_each_has)": "Zn at 1.84 Å (3 O), Zn at 1.96 Å (4 O)", "Bader_charge_e": -0.79}], "atoms_within_3.5_Å_of_the_moving_F_xyz": "F 0.00 0.00 0.00; Zn 0.79 -0.78 -1.47; Zn -0.97 0.74 1.54; O -0.22 2.40 0.46; O -0.04 -2.46 -0.59; O -0.15 -0.80 2.55; Zn 0.84 2.26 -1.18; Zn 0.23 -2.39 1.32; O 0.64 0.84 -2.60; O -2.83 1.07 0.60; Zn -1.80 -2.38 -1.32; O 2.03 1.57 2.02; In 1.88 -0.28 2.91; O 2.29 -2.03 1.69", "imaginary_wavenumber_cm⁻¹": 131}, "end": {"it_is": "a fluoride ion", "its_anions": [{"atom": "F", "its_metals_(and_how_many_O_each_has)": "Zn at 1.94 Å (3 O), Zn at 2.05 Å (4 O)", "Bader_charge_e": -0.79}]}, "end_over_the_start_eV": {"r²SCAN": 0.29, "HSE06": 0.37, "DD-PBE0": 0.39, "HISS": 0.61, "HSE06, relaxed": 0.38}, "barrier_eV": {"r²SCAN": 1.31, "HSE06": 1.49, "DD-PBE0": 1.5, "HISS": 1.72, "HSE06, relaxed": 1.49}, "barrier's_range_across_methods": {"eV": 0.41, "percent_of_their_mean": 28}, "zero-point_change_eV": -0.06, "rates": {"100 °C": {"prefactor_THz": 8.7, "log10_of_the_rate_per_second": {"r²SCAN": -4.7, "HSE06": -7.2, "DD-PBE0": -7.3, "HISS": -10.3, "HSE06, relaxed": -7.2}, "range_in_decades": 5.6}, "250 °C": {"prefactor_THz": 6.8, "log10_of_the_rate_per_second": {"r²SCAN": 0.2, "HSE06": -1.5, "DD-PBE0": -1.6, "HISS": -3.8, "HSE06, relaxed": -1.6}, "range_in_decades": 4.0}, "400 °C": {"prefactor_THz": 6.1, "log10_of_the_rate_per_second": {"r²SCAN": 3.0, "HSE06": 1.6, "DD-PBE0": 1.5, "HISS": -0.1, "HSE06, relaxed": 1.6}, "range_in_decades": 3.1}}}], "barriers_of_the_other_hops_that_were_found,_in_r²SCAN_at_the_lower_cutoff_eV": [1.33, 1.7, 2.22, 2.54, 2.57, 2.6]}], "note_on_the_runs": "A run of rough relaxations has up to four, with the time of all and the steps of the longest.", "run_times": ["rough r²SCAN relaxations of a search, in our DFT code, 6 runs (163 atoms): 154 to 1,245 s each on 4 vCPUs (AMD EPYC, AMD EPYC 9755, Intel Xeon).", "rough r²SCAN bands, with their saddles and descents, in our DFT code, 25 runs (163 atoms): 588 to 4,709 s each on 4 vCPUs (AMD EPYC, AMD EPYC 9755, Intel Xeon).", "r²SCAN saddle search and single point, in our DFT code, 2 runs (163 atoms): 279 to 280 s each on 8 vCPUs (AMD EPYC 9755).", "single points in HSE06, DD-PBE0, HISS, with the search for lower states, in our DFT code, 4 runs (163 atoms): 38 to 39 s each on one H100.", "HSE06 saddle search and single point, in our DFT code, 2 runs (163 atoms): 28 s each on one H100.", "r²SCAN relaxation and single point, in our DFT code, 2 runs (163 atoms): 197 to 222 s each on 8 vCPUs (AMD EPYC 9755).", "HSE06 relaxation and single point, in our DFT code, 2 runs (163 atoms): 22 s each on one H100.", "the whole cell's rough r²SCAN force constants, by finite differences, in our DFT code, 4 runs (163 atoms): 186 to 214 s each on one H100.", "single points in r²SCAN, HSE06, DD-PBE0, HISS, with the search for lower states, in our DFT code, 2 runs (163 atoms): 45 to 49 s each on one H100."]}